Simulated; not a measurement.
{"formula": "Zr2PdN", "space_group": "Cmcm", "property": "plasma frequency and Fermi velocity", "method": {"name": "r²SCAN", "program": "The DFT code and BoltzTraP2 26.3.1", "known_error": "In our tests on 28 metals, its plasma frequencies missed the measured ones by 13% in the median and were mostly too high, most of all in the magnets Fe and FeSn, at 1.7 and 2.6 times the measured."}, "notes": ["BoltzTraP2 interpolated the bands from 704 irreducible k-points. The sums over the Fermi surface are at 300 K, without spin–orbit coupling. The plasma frequency is Drude's, unscreened. All electrons are taken to have one mean free path λ, which isn't calculated. Correlations that make electrons heavier are left out."], "values": {"plasma_frequency_eV": 3.95, "rms_fermi_velocity_1e5_m_per_s": 3.28, "resistivity_times_mean_free_path_1e-16_ohm_m2": 11.4, "lowest_plasma_frequency_eV": 3.53, "highest_plasma_frequency_eV": 4.56, "resistivity_times_mean_free_path_along_best_axis_1e-16_ohm_m2": 9.44, "resistivity_times_mean_free_path_along_worst_axis_1e-16_ohm_m2": 12.9}, "structure": {"cell": {"a": 3.238, "b": 16.731, "c": 4.567}, "sites": [["Zr", "4c", 0, 0.1001, 0.25], ["Zr", "4c", 0, 0.2897, 0.25], ["Pd", "4c", 0, 0.4552, 0.25], ["N", "4c", 0, 0.6961, 0.25]], "relaxed_in": "r²SCAN", "starting_structure": "a guess, made by putting other elements into a structure that a learned potential had relaxed, and scaling its cell"}, "ground_state": {"method": "r²SCAN", "program": "dft", "energy_above_hull_meV_per_atom": 46, "magnetic_order": "none"}, "notes_on_the_results": {"notes": ["The plasma frequency is 4.56 eV along a, 3.69 along b and 3.53 along c, with a root mean square of 3.95. On their own k-mesh, these sums have 0.86 states per eV and atom at the Fermi level.", "The resistivity times λ is 9.44 × 10⁻¹⁶ Ω m² along a, 12.5 along c and 12.9 along b, with a harmonic mean of 11.4."]}, "run_times": {"this_property": ["r²SCAN single point with band energies (8 atoms, 384 k-points, bands at 108 k-points): 16 s on 4 vCPUs (AMD EPYC).", "r²SCAN single point with band energies, 4 runs (8 atoms, 384 k-points): from 9 s (bands at 292 k-points) to 11 s (bands at 704 k-points) on 16 vCPUs (AMD EPYC), summing to 39 s.", "BoltzTraP2, band interpolation and Boltzmann transport, 3 runs (8 atoms): from 4 s (5 bands, 108 irreducible k-points) to 6 s (6 bands, 704 irreducible k-points) on 4 vCPUs (AMD EPYC), summing to 15 s.", "Together these used 12 vCPU-minutes."]}}